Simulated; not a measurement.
{"material": "P-3m1 Ag₂BaS₂(0001) on Pm-3m K₃OI(100)", "family": "junctions of semiconductors and insulators", "design": {"substrate": "K3OI", "film": "Ag2BaS2", "fit": 1}, "method": "One abrupt interface between two stoichiometric slabs in vacuum, at 0 K, with the film strained to the substrate. Indices are on the axes of each space group's standard setting. Each crystal was relaxed beforehand in r²SCAN+rVV10 in VASP. The learned potential PET-MAD ranked its faces and endings, and with D3 chose the arrangement, and but for magnetic metals and some other magnets set the film's thinning and inner displacements and each slab's far face, which DFT holds as they are. r²SCAN+rVV10 in our DFT code (PAW, 480 eV, dipole correction) relaxed up to 6 Å on each side of the interface, and the same atoms of each slab alone, for up to three pairs of endings. The values are those of the pair with the highest work of separation less the cost of its two cuts, which is the potential's less what the bare slabs gain in DFT. Band edges are those of the unstrained bulk crystals in HSE06, plus any spin–orbit shift from r²SCAN in VASP, lined up by the atoms' potentials in each slab's middle, and followed to the interface along any field there.", "check_against_measurements": {"summary": "The valence offsets were compared with published measurements on 103 pairs, whatever face was measured, and the conduction offsets on 40, many of them derived from measured gaps. They were 0.91 and 0.93 eV off (root mean square). Half of the valence offsets were within 0.38 eV, but 19 missed by over 1 eV, and the worst by 3.9 eV. Sorted afterwards, those with a face that is said to be made neutral by a partly filled plane, or with a warning of a field, did no better than predicting no change, and those with a gap of over 6 eV were about 1.2 eV off. The work and the dipole are unchecked. About a fifth of the library was added after this comparison: most of its magnets, ordered alloys and semimetals, every crystal of over 24 atoms, and those with Pr, Nd or a noble gas.", "properties": {"valence offset": {"bar": "missed, with a mean error in a change of 0.92 eV, against a bar of 0.35 and 1.76 for predicting no change", "least_change_taken_as_resolved": "0.95 eV"}, "conduction offset": {"bar": "missed, with a mean error in a change of 0.70 eV, against a bar of 0.35 and 1.42 for predicting no change", "least_change_taken_as_resolved": "0.95 eV"}}}, "warnings": ["Nothing tests how far the two crystals would react in time, or whether this interface could be grown. Other faces, endings or oxygen contents can give very different values."], "caution": "Some of these results are doubtful; see the notes after them.", "substrate": {"formula": "K3OI", "space_group": "Pm-3m", "lattice_lengths_A": [5.258, 5.258, 5.258], "face": "(100)", "cells_in_the_ending": 1, "outer_planes_before_relaxing": "K₂O, KI at 2.6 Å", "on_the_relaxed_bare_face": "each element's outermost atom lies at a depth of 0.0 Å for K, 0.2 Å for O and 2.7 Å for I", "hse06_gap_eV": 2.36, "r2scan_rvv10_gap_without_spin_orbit_coupling_eV": 1.57, "spin_orbit_coupling_included": true, "bare_ionisation_energy_eV": 3.18, "bare_electron_affinity_eV": 0.82}, "film": {"formula": "Ag2BaS2", "space_group": "P-3m1", "lattice_lengths_A": [4.353, 4.353, 7.203], "face": "(0001)", "cells_in_the_ending": 1, "outer_planes_before_relaxing": "Ag, S at 0.9 Å, Ba at 2.7 Å", "on_the_relaxed_bare_face": "each element's outermost atom lies at a depth of 0.0 Å for Ag, 0.5 Å for S and 2.4 Å for Ba", "note": "The lattice lengths are the unstrained crystal's, and the bare levels the strained film's.", "hse06_gap_eV": 1.99, "r2scan_rvv10_gap_without_spin_orbit_coupling_eV": 1.36, "spin_orbit_coupling_included": true, "bare_ionisation_energy_eV": 5.6, "bare_electron_affinity_eV": 3.61}, "fit": "5 cells of Ag₂BaS₂(0001) on 3 of K₃OI(100), with [1-100] along [011], in 82.9 Å² and 160 atoms; the film is strained by +2.5% and −1.4% in the plane and −0.4% along its normal", "values": {"valence_offset_eV": -0.48, "conduction_offset_eV": -0.85, "work_of_separation_J_per_m2": 1.02, "shortest_distance_across_A": 2.13, "interface_dipole_eV": 1.95, "alignment": "staggered (type II), with the lower conduction edge in Ag₂BaS₂ and the higher valence edge in K₃OI"}, "standard_errors": {}, "definitions": {"valence_offset_eV": "The film's valence edge less the substrate's.", "conduction_offset_eV": "The film's conduction edge less the substrate's.", "work_of_separation_J_per_m2": "The energy to part the interface into two relaxed slabs, with the film still strained.", "shortest_distance_across_A": "The shortest distance between an atom of the substrate and one of the film.", "interface_dipole_eV": "How far joining raises the film's levels against the substrate's, from where a common vacuum level puts them."}, "search": ["the learned potential PET-MAD, with D3's dispersion, relaxed 32 placings of 2 pairs of endings, and has a work of separation of 1.01 J/m² for this one", "K₃OI ends, before relaxing and in one cell of its face, in K₂O, KI at 2.6 Å", "Ag₂BaS₂ ends, before relaxing and in one cell of its face, in Ag, S at 0.9 Å, Ba at 2.7 Å"], "other_endings": ["in the same DFT with K₃OI ending in KI, K₂O at 2.6 Å, which ranks 0.64 J/m² behind: valence offset −1.20 eV, conduction offset −1.57 eV, dipole +0.74 eV and work of separation 0.38 J/m², with a bare ionisation energy of 3.66 eV for K₃OI and Ag–I nearest across (its joined cell's furthest atom, of Ag, moved 0.43 Å; less sure, for charge in r²SCAN's own bands)"], "bonding": "shortest distance across 2.13 Å (Ag–O, the film's atom first); contacts within 1.17 times their covalent radii and 0.7 Å of both atoms' shortest: Ag–O 3.6 per nm² at 2.13–2.25 Å, S–K 7.2 per nm² at 3.23–3.43 Å, Ag–K 4.8 per nm² at 3.40–3.73 Å", "structure": {"cell_A": [[5.258, 5.258, 0.0], [-10.516, 5.258, 0.0], [0.0, 0.0, 60.48]], "symbols": "K I K K O K I K K O K I K K O K I K K O K I K K O K I K K O K I K K O K I K K O K I K K O K I K K O K I K K O K I K K O Ag S Ba S Ag Ag S Ba S Ag Ag S Ba S Ag Ag S Ba S Ag Ag S Ba S Ag Ag S Ba S Ag Ag S Ba S Ag Ag S Ba S Ag Ag S Ba S Ag Ag S Ba S Ag Ag S Ba S Ag Ag S Ba S Ag Ag S Ba S Ag Ag S Ba S Ag Ag S Ba S Ag Ag S Ba S Ag Ag S Ba S Ag Ag S Ba S Ag Ag S Ba S Ag Ag S Ba S Ag", "substrate_atoms": 60, "positions_from_the_learned_potential_A": [[-2.63, 7.89, 6.57], [-5.26, 5.26, 6.66], [-5.25, 7.89, 9.16], [-2.63, 5.26, 9.16], [-2.62, 7.89, 9.1], [-2.63, 7.89, 11.75], [-5.26, 5.26, 11.75], [-5.26, 7.89, 14.38], [-2.63, 5.26, 14.38], [-2.63, 7.89, 14.38], [-2.63, 7.89, 17.01], [-5.26, 5.26, 17.01], [-5.26, 7.89, 19.64], [-2.63, 5.26, 19.64], [-2.63, 7.89, 19.64], [-2.61, 7.79, 22.24], [-5.28, 5.24, 22.24], [-5.2, 7.73, 24.84], [-2.66, 5.18, 25.55], [-2.62, 7.9, 24.74], [-7.88, 7.89, 6.57], [5.25, 5.26, 6.66], [0.01, 2.64, 9.16], [-7.89, 5.26, 9.16], [-7.88, 7.89, 9.1], [2.63, 2.63, 11.75], [0.0, 0.0, 11.75], [0.0, 2.63, 14.38], [-7.89, 5.26, 14.38], [2.63, 2.63, 14.38], [2.63, 2.63, 17.01], [0.0, 0.0, 17.01], [0.0, 2.63, 19.64], [-7.89, 5.26, 19.64], [2.63, 2.63, 19.64], [2.53, 2.64, 22.25], [5.23, 5.24, 22.24], [-0.07, 2.59, 25.49], [-8.06, 5.32, 24.85], [2.63, 2.63, 24.74], [-2.63, 2.63, 6.57], [-0.0, 5.26, 6.66], [-5.25, 2.64, 9.16], [2.62, 5.26, 9.16], [-2.62, 2.63, 9.1], [-2.63, 2.63, 11.75], [0.0, 5.26, 11.75], [-5.26, 2.63, 14.38], [2.63, 5.26, 14.38], [-2.63, 2.63, 14.38], [-2.63, 2.63, 17.01], [0.0, 5.26, 17.01], [-5.26, 2.63, 19.64], [2.63, 5.26, 19.64], [-2.63, 2.63, 19.64], [-2.53, 2.72, 22.33], [0.01, 5.26, 22.22], [0.05, 7.81, 24.8], [2.58, 5.27, 24.83], [-2.64, 2.61, 24.89], [3.18, 5.19, 53.91], [-4.91, 9.73, 53.45], [-6.67, 7.97, 51.53], [3.13, 5.14, 49.7], [-4.96, 9.68, 48.81], [3.15, 5.18, 47.04], [-4.92, 9.72, 46.18], [-6.69, 7.95, 44.34], [3.11, 5.13, 42.51], [-4.96, 9.68, 41.64], [3.15, 5.18, 39.87], [-4.92, 9.72, 39.0], [-6.69, 7.95, 37.17], [3.11, 5.13, 35.33], [-4.96, 9.68, 34.47], [3.15, 5.18, 32.7], [-4.93, 9.73, 31.81], [-6.76, 7.96, 30.12], [3.16, 5.12, 28.02], [-4.98, 9.63, 27.67], [-5.23, 3.09, 53.91], [-2.8, 2.37, 53.45], [0.7, 5.87, 51.53], [-5.29, 3.04, 49.7], [-2.86, 2.32, 48.81], [-5.26, 3.07, 47.04], [-2.82, 2.36, 46.18], [0.67, 5.85, 44.34], [-5.3, 3.03, 42.51], [-2.86, 2.32, 41.64], [-5.26, 3.07, 39.87], [-2.82, 2.36, 39.0], [0.67, 5.85, 37.17], [-5.3, 3.03, 35.33], [-2.86, 2.32, 34.47], [-5.26, 3.07, 32.7], [-2.85, 2.32, 31.79], [0.66, 5.83, 29.79], [-5.32, 3.08, 28.03], [-2.84, 2.37, 27.15], [-1.03, 4.14, 53.91], [1.4, 3.42, 53.45], [-0.36, 1.66, 51.53], [-1.08, 4.09, 49.7], [1.35, 3.37, 48.81], [-1.05, 4.12, 47.04], [1.39, 3.41, 46.18], [-0.38, 1.64, 44.34], [-1.09, 4.08, 42.51], [1.35, 3.37, 41.64], [-1.05, 4.12, 39.87], [1.39, 3.41, 39.0], [-0.38, 1.64, 37.17], [-1.09, 4.08, 35.33], [1.35, 3.37, 34.47], [-1.05, 4.12, 32.7], [1.35, 3.43, 31.81], [-0.42, 1.7, 29.94], [-1.13, 4.05, 28.11], [2.79, 2.91, 26.88], [-8.39, 6.25, 53.91], [-5.96, 5.52, 53.45], [-2.46, 9.02, 51.53], [-8.44, 6.19, 49.7], [-6.01, 5.47, 48.81], [-8.41, 6.23, 47.04], [-5.97, 5.52, 46.18], [-2.48, 9.0, 44.34], [-8.46, 6.18, 42.51], [-6.01, 5.47, 41.64], [-8.41, 6.23, 39.87], [-5.97, 5.52, 39.0], [-2.48, 9.0, 37.17], [-8.46, 6.18, 35.33], [-6.01, 5.47, 34.47], [-8.41, 6.23, 32.7], [-5.96, 5.5, 31.81], [-2.48, 8.93, 30.12], [-8.47, 6.07, 28.15], [-6.06, 5.45, 27.66], [-4.18, 7.3, 53.91], [-1.75, 6.57, 53.45], [-3.51, 4.81, 51.53], [-4.24, 7.24, 49.7], [-1.81, 6.52, 48.81], [-4.21, 7.28, 47.04], [-1.76, 6.57, 46.18], [-3.53, 4.8, 44.34], [-4.25, 7.24, 42.51], [-1.81, 6.52, 41.64], [-4.21, 7.28, 39.87], [-1.76, 6.57, 39.0], [-3.53, 4.8, 37.17], [-4.25, 7.24, 35.33], [-1.81, 6.52, 34.47], [-4.21, 7.28, 32.7], [-1.73, 6.52, 31.81], [-3.47, 4.76, 29.95], [-4.35, 7.22, 28.14], [-2.27, 8.08, 26.86]], "relaxed_positions_A": [[-2.63, 7.89, 6.57], [-5.26, 5.26, 6.66], [-5.25, 7.89, 9.16], [-2.63, 5.26, 9.16], [-2.62, 7.89, 9.1], [-2.63, 7.89, 11.75], [-5.26, 5.26, 11.75], [-5.26, 7.89, 14.38], [-2.63, 5.26, 14.38], [-2.63, 7.89, 14.38], [-2.63, 7.89, 17.01], [-5.26, 5.26, 17.01], [-5.26, 7.89, 19.64], [-2.63, 5.26, 19.64], [-2.63, 7.89, 19.64], [-2.62, 7.8, 22.22], [-5.28, 5.23, 22.28], [-5.19, 7.74, 24.84], [-2.65, 5.19, 25.5], [-2.62, 7.9, 24.74], [-7.88, 7.89, 6.57], [5.25, 5.26, 6.66], [0.01, 2.64, 9.16], [-7.89, 5.26, 9.16], [-7.88, 7.89, 9.1], [2.63, 2.63, 11.75], [0.0, 0.0, 11.75], [0.0, 2.63, 14.38], [-7.89, 5.26, 14.38], [2.63, 2.63, 14.38], [2.63, 2.63, 17.01], [0.0, 0.0, 17.01], [0.0, 2.63, 19.64], [-7.89, 5.26, 19.64], [2.63, 2.63, 19.64], [2.54, 2.64, 22.22], [5.24, 5.24, 22.28], [-0.06, 2.6, 25.46], [-8.03, 5.32, 24.84], [2.64, 2.63, 24.74], [-2.63, 2.63, 6.57], [-0.0, 5.26, 6.66], [-5.25, 2.64, 9.16], [2.62, 5.26, 9.16], [-2.62, 2.63, 9.1], [-2.63, 2.63, 11.75], [0.0, 5.26, 11.75], [-5.26, 2.63, 14.38], [2.63, 5.26, 14.38], [-2.63, 2.63, 14.38], [-2.63, 2.63, 17.01], [0.0, 5.26, 17.01], [-5.26, 2.63, 19.64], [2.63, 5.26, 19.64], [-2.63, 2.63, 19.64], [-2.53, 2.72, 22.3], [0.01, 5.26, 22.27], [0.05, 7.85, 24.78], [2.6, 5.28, 24.8], [-2.64, 2.6, 24.9], [3.18, 5.19, 53.9], [-4.91, 9.73, 53.44], [-6.67, 7.97, 51.52], [3.12, 5.14, 49.69], [-4.96, 9.68, 48.81], [3.15, 5.17, 47.04], [-4.92, 9.72, 46.17], [-6.69, 7.95, 44.34], [3.11, 5.13, 42.5], [-4.96, 9.68, 41.63], [3.15, 5.17, 39.86], [-4.92, 9.72, 39.0], [-6.69, 7.95, 37.16], [3.11, 5.13, 35.33], [-4.96, 9.68, 34.46], [3.15, 5.17, 32.69], [-4.94, 9.72, 31.83], [-6.76, 7.94, 30.11], [3.16, 5.11, 28.04], [-4.98, 9.62, 27.67], [-5.24, 3.09, 53.9], [-2.81, 2.37, 53.44], [0.69, 5.86, 51.52], [-5.29, 3.04, 49.69], [-2.86, 2.31, 48.81], [-5.26, 3.07, 47.04], [-2.82, 2.36, 46.17], [0.67, 5.85, 44.34], [-5.3, 3.03, 42.5], [-2.86, 2.31, 41.63], [-5.26, 3.07, 39.86], [-2.82, 2.36, 39.0], [0.67, 5.85, 37.16], [-5.3, 3.03, 35.33], [-2.86, 2.31, 34.46], [-5.26, 3.07, 32.69], [-2.86, 2.32, 31.81], [0.65, 5.82, 29.8], [-5.33, 3.07, 28.05], [-2.83, 2.4, 27.13], [-1.03, 4.14, 53.9], [1.4, 3.42, 53.44], [-0.36, 1.66, 51.52], [-1.08, 4.09, 49.69], [1.35, 3.37, 48.81], [-1.05, 4.12, 47.04], [1.39, 3.41, 46.17], [-0.38, 1.64, 44.34], [-1.1, 4.08, 42.5], [1.35, 3.37, 41.63], [-1.05, 4.12, 39.86], [1.39, 3.41, 39.0], [-0.38, 1.64, 37.16], [-1.1, 4.08, 35.33], [1.35, 3.37, 34.46], [-1.05, 4.12, 32.69], [1.34, 3.42, 31.82], [-0.42, 1.7, 29.94], [-1.14, 4.04, 28.13], [2.81, 2.94, 26.85], [-8.39, 6.24, 53.9], [-5.96, 5.52, 53.44], [-2.46, 9.02, 51.52], [-8.44, 6.19, 49.69], [-6.02, 5.47, 48.81], [-8.42, 6.23, 47.04], [-5.97, 5.51, 46.17], [-2.48, 9.0, 44.34], [-8.46, 6.18, 42.5], [-6.02, 5.47, 41.63], [-8.42, 6.23, 39.86], [-5.97, 5.51, 39.0], [-2.48, 9.0, 37.16], [-8.46, 6.18, 35.33], [-6.02, 5.47, 34.46], [-8.42, 6.23, 32.69], [-5.97, 5.5, 31.83], [-2.49, 8.93, 30.11], [-8.48, 6.09, 28.14], [-6.08, 5.45, 27.66], [-4.19, 7.29, 53.9], [-1.76, 6.57, 53.44], [-3.51, 4.81, 51.52], [-4.24, 7.24, 49.69], [-1.81, 6.52, 48.81], [-4.21, 7.28, 47.04], [-1.77, 6.56, 46.17], [-3.53, 4.8, 44.34], [-4.25, 7.23, 42.5], [-1.81, 6.52, 41.63], [-4.21, 7.28, 39.86], [-1.77, 6.56, 39.0], [-3.53, 4.8, 37.16], [-4.25, 7.23, 35.33], [-1.81, 6.52, 34.46], [-4.21, 7.28, 32.69], [-1.75, 6.52, 31.82], [-3.49, 4.76, 29.95], [-4.35, 7.21, 28.13], [-2.24, 8.08, 26.84]], "largest_force_eV_per_A": 0.06}, "notes_on_the_results": {"warnings": ["The joined cell has rearranged, moving an atom of Ag in Ag₂BaS₂ by 1.7 Å, and another search could end elsewhere.", "The crystals have begun to react or mix, and the values include that. These atoms have lost at least half of their shortest bonds to their own crystal, and are bonded to the other: 1 S of Ag₂BaS₂ (from Ag to K)."]}, "run_times": ["structure search with the learned potential PET-MAD and D3 (160 atoms): 248 s on 16 vCPUs (AMD EPYC).", "r²SCAN+rVV10 potentials and edges of a bulk crystal in our DFT code, 2 runs (5 atoms): 6 to 9 s each on 16 vCPUs (AMD EPYC).", "HSE06 band edges of a bulk crystal in our DFT code, 2 runs (5 atoms): 7 to 16 s each on 16 vCPUs (AMD EPYC, Intel Xeon).", "r²SCAN+rVV10 relaxation of a slab in our DFT code, 5 runs (60 to 160 atoms): 39 to 980 s each on 16 vCPUs (AMD EPYC, Intel Xeon).", "r²SCAN+rVV10 single point of a slab in our DFT code, 5 runs (60 to 160 atoms): 23 to 483 s each on 16 vCPUs (AMD EPYC, Intel Xeon)."]}